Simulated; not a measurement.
{"material": "Fm-3m CaTe(100) on Cc Ga₂S₃(010)", "family": "junctions of semiconductors and insulators", "design": {"substrate": "Ga2S3", "film": "CaTe", "fit": 1}, "method": "One abrupt interface between two stoichiometric slabs in vacuum, at 0 K, with the film strained to the substrate. Indices are on the axes of each space group's standard setting. Each crystal was relaxed beforehand in r²SCAN+rVV10 in VASP. The learned potential PET-MAD ranked its faces and endings, and with D3 chose the arrangement, and but for magnetic metals and some other magnets set the film's thinning and inner displacements and each slab's far face, which DFT holds as they are. r²SCAN+rVV10 in our DFT code (PAW, 480 eV, dipole correction) relaxed up to 6 Å on each side of the interface, and the same atoms of each slab alone, for up to three pairs of endings. The values are those of the pair with the highest work of separation less the cost of its two cuts, which is the potential's less what the bare slabs gain in DFT. That pair's bare substrate is then looked up in a table, made once beforehand, of the slabs that this library's calculations relaxed for the same cut of that face. The lowest in the same cell and on the same k-mesh is taken, unless one on another mesh, or in a smaller cell that tiles this one, is clearly lower. Any with more paired anions is passed over. The table's slab is run as it stands, in this cell and on this k-mesh, and here it's 0.25 J/m² lower than the search's own. So the work of separation, the substrate's bare levels and the dipole are that slab's. The bare film is the search's own, and may not be its lowest. The film is then joined to that slab again, as it is wherever under 0.5 J/m² of work is left. On that build the new cell ends 0.24 J/m² below the first, so it's reported, and its positions from the learned potential are that placing's. The single points of both bare slabs are then that build's too, as are the bulk runs that line the slabs up. HSE06's edges are from an earlier build, and keep the places that they have there against the middle of r²SCAN+rVV10's gap. Band edges are those of the unstrained bulk crystals in HSE06, plus any spin–orbit shift, lined up by the atoms' potentials in each slab's middle, and followed to the interface along any field there. The spin–orbit shifts of Ga₂S₃ and CaTe are from r²SCAN in VASP.", "check_against_measurements": {"summary": "The valence offsets were compared with published measurements on 103 pairs, whatever face was measured, and the conduction offsets on 40, many of them derived from measured gaps. They were 0.91 and 0.93 eV off (root mean square). Half of the valence offsets were within 0.38 eV, but 19 missed by over 1 eV, and the worst by 3.9 eV. Sorted afterwards, those with a face that is said to be made neutral by a partly filled plane, or with a warning of a field, did no better than predicting no change, and those with a gap of over 6 eV were about 1.2 eV off. The work and the dipole are unchecked. About a fifth of the library was added after this comparison: most of its magnets, ordered alloys and semimetals, every crystal of over 24 atoms, and those with Pr, Nd or a noble gas.", "properties": {"valence offset": {"bar": "missed, with a mean error in a change of 0.92 eV, against a bar of 0.35 and 1.76 for predicting no change", "least_change_taken_as_resolved": "0.95 eV"}, "conduction offset": {"bar": "missed, with a mean error in a change of 0.70 eV, against a bar of 0.35 and 1.42 for predicting no change", "least_change_taken_as_resolved": "0.95 eV"}}}, "known_limit": "Our DFT code often warns that a k-mesh, which is shifted off Γ, lacks the crystal's symmetry. For 107 bulk crystals with that warning, the HSE06 gaps were within 0.1 eV of VASP's. Its effect on the slabs is untested.", "warnings": ["Nothing tests how far the two crystals would react in time, or whether this interface could be grown. Other faces, endings or oxygen contents can give very different values."], "caution": "Some of these results are doubtful; see the notes after them.", "substrate": {"formula": "Ga2S3", "space_group": "Cc", "lattice_lengths_A": [11.11, 6.403, 7.027], "face": "(010)", "cells_in_the_ending": 1, "outer_planes_before_relaxing": "GaS, GaS₂ at 2.1 Å (the cut goes through a plane of Ga₂S₃, and leaves it partly filled, with GaS)", "on_the_relaxed_bare_face": "each element's outermost atom lies at a depth of 0.0 Å for S and 0.9 Å for Ga", "hse06_gap_eV": 2.98, "r2scan_rvv10_gap_without_spin_orbit_coupling_eV": 2.35, "spin_orbit_coupling_included": true, "bare_ionisation_energy_eV": 7.05, "bare_electron_affinity_eV": 4.07}, "film": {"formula": "CaTe", "space_group": "Fm-3m", "lattice_lengths_A": [6.36, 6.36, 6.36], "face": "(100)", "cells_in_the_ending": 1, "outer_planes_before_relaxing": "CaTe, CaTe at 3.2 Å", "on_the_relaxed_bare_face": "each element's outermost atom lies at a depth of 0.0 Å for Te and 0.2 Å for Ca", "note": "The lattice lengths are the unstrained crystal's, and the bare levels the strained film's.", "hse06_gap_eV": 2.02, "r2scan_rvv10_gap_without_spin_orbit_coupling_eV": 1.9, "spin_orbit_coupling_included": true, "bare_ionisation_energy_eV": 4.59, "bare_electron_affinity_eV": 2.57}, "fit": "7 cells of CaTe(100) on 2 of Ga₂S₃(010), with [013] along [101], in 133.7 Å² and 204 atoms; the film is strained by −1.1% and −4.5% in the plane and +1.1% along its normal", "values": {"valence_offset_eV": 1.77, "conduction_offset_eV": 0.82, "work_of_separation_J_per_m2": 0.35, "shortest_distance_across_A": 2.63, "interface_dipole_eV": -0.68, "alignment": "staggered (type II), with the lower conduction edge in Ga₂S₃ and the higher valence edge in CaTe"}, "standard_errors": {}, "definitions": {"valence_offset_eV": "The film's valence edge less the substrate's.", "conduction_offset_eV": "The film's conduction edge less the substrate's.", "work_of_separation_J_per_m2": "The energy to part the interface into two relaxed slabs, with the film still strained.", "shortest_distance_across_A": "The shortest distance between an atom of the substrate and one of the film.", "interface_dipole_eV": "How far joining raises the film's levels against the substrate's, from where a common vacuum level puts them."}, "search": ["the learned potential PET-MAD, with D3's dispersion, relaxed 32 placings, and has a work of separation of 0.36 J/m² for the first joined cell, against its own bare slabs", "Ga₂S₃ ends, before relaxing and in one cell of its face, in GaS, GaS₂ at 2.1 Å (the cut goes through a plane of Ga₂S₃, and leaves it partly filled, with GaS)", "CaTe ends, before relaxing and in one cell of its face, in CaTe, CaTe at 3.2 Å"], "other_endings": [], "bonding": "shortest distance across 2.63 Å (Te–Ga, the film's atom first); contacts within 1.17 times their covalent radii and 0.7 Å of both atoms' shortest: Te–Ga 0.7 per nm² at 2.63 Å, Ca–S 0.7 per nm² at 3.21 Å", "structure": {"cell_A": [[1.291, 9.514, 0.0], [-14.054, 0.0, 0.0], [0.0, 0.0, 51.84]], "symbols": "S Ga S S Ga Ga S S S Ga Ga S S S Ga Ga S S S Ga Ga S S S Ga Ga S S S Ga Ga S S S Ga Ga S S S Ga Ga S S S Ga Ga S S S Ga Ga S S S Ga Ga S S Ga S S Ga S S Ga Ga S S S Ga Ga S S S Ga Ga S S S Ga Ga S S S Ga Ga S S S Ga Ga S S S Ga Ga S S S Ga Ga S S S Ga Ga S S S Ga Ga S S S Ga Ga S S Ga S Ca Te Ca Te Ca Te Ca Te Ca Te Ca Te Ca Te Ca Te Ca Te Ca Te Ca Te Ca Te Ca Te Ca Te Ca Te Ca Te Ca Te Ca Te Ca Te Ca Te Ca Te Ca Te Ca Te Ca Te Ca Te Ca Te Ca Te Ca Te Ca Te Ca Te Ca Te Ca Te Ca Te Ca Te Ca Te Ca Te Ca Te Ca Te Ca Te Ca Te Ca Te Ca Te", "substrate_atoms": 120, "positions_from_the_learned_potential_A": [[-6.14, 5.44, 6.64], [-5.09, 6.64, 8.1], [-1.53, 3.37, 8.59], [-3.0, 6.88, 8.57], [-6.58, 4.49, 8.67], [-3.09, 4.86, 9.58], [-3.04, 0.27, 9.73], [0.13, 6.65, 9.62], [-4.87, 3.52, 9.73], [-1.55, 1.75, 10.2], [-0.28, 6.31, 11.82], [-4.22, 8.15, 11.8], [-0.03, 1.92, 11.72], [-2.24, 5.05, 11.78], [-2.3, 9.46, 11.87], [-5.78, 9.51, 12.84], [-5.77, 4.98, 12.91], [-3.78, 1.9, 12.92], [-0.66, 8.22, 13.03], [-3.82, 6.23, 13.01], [-4.49, 1.51, 14.96], [-1.27, 3.45, 14.99], [-3.12, 6.71, 15.04], [-6.42, 0.25, 15.05], [-6.38, 4.76, 15.15], [-2.87, 4.76, 16.02], [-2.91, 0.25, 16.12], [0.4, 6.71, 16.14], [-4.78, 3.45, 16.18], [-0.97, 1.51, 16.21], [-0.33, 6.26, 18.16], [-4.14, 8.21, 18.19], [-0.25, 1.95, 18.24], [-2.27, 5.01, 18.25], [-3.51, 0.0, 18.35], [-7.03, 0.0, 19.22], [-5.78, 5.01, 19.32], [-3.76, 1.95, 19.34], [-0.62, 8.21, 19.38], [-3.84, 6.26, 19.41], [-4.48, 1.48, 21.36], [-1.31, 3.55, 21.32], [-3.22, 6.77, 21.45], [-6.46, 0.29, 21.47], [-6.42, 4.86, 21.54], [-2.74, 4.94, 22.59], [-2.9, 0.3, 22.53], [0.28, 6.73, 22.57], [-4.77, 3.49, 22.54], [-1.04, 1.64, 22.48], [-0.31, 6.0, 24.62], [-3.92, 7.98, 24.84], [-0.35, 1.86, 24.65], [-2.26, 4.92, 24.72], [-2.29, 9.51, 24.8], [-5.68, 9.17, 25.0], [-3.82, 1.87, 25.93], [-12.8, 5.02, 25.89], [-5.35, 3.1, 24.93], [-7.57, 8.2, 25.67], [-13.16, 5.44, 6.64], [-12.12, 6.64, 8.1], [-8.56, 3.37, 8.59], [-10.03, 6.88, 8.57], [0.44, 4.49, 8.67], [-10.12, 4.86, 9.58], [-10.06, 0.27, 9.73], [-6.9, 6.65, 9.62], [-11.9, 3.52, 9.73], [-8.58, 1.75, 10.2], [-7.31, 6.31, 11.82], [-11.25, 8.15, 11.8], [-7.06, 1.92, 11.72], [-9.27, 5.05, 11.78], [-9.32, 9.46, 11.87], [1.24, 9.51, 12.84], [-12.8, 4.98, 12.91], [-10.81, 1.9, 12.92], [-7.69, 8.22, 13.03], [-10.84, 6.23, 13.01], [-11.51, 1.51, 14.96], [-8.29, 3.45, 14.99], [-10.15, 6.71, 15.04], [-13.45, 0.25, 15.05], [-13.41, 4.76, 15.15], [-9.89, 4.76, 16.02], [-9.94, 0.25, 16.12], [-6.63, 6.71, 16.14], [-11.81, 3.45, 16.18], [-8.0, 1.51, 16.21], [-7.36, 6.26, 18.16], [-11.16, 8.21, 18.19], [-7.28, 1.95, 18.24], [-9.29, 5.01, 18.25], [-10.54, 0.0, 18.35], [-14.05, 0.0, 19.22], [-12.81, 5.01, 19.32], [-10.79, 1.95, 19.34], [-7.65, 8.21, 19.38], [-10.87, 6.26, 19.41], [-11.51, 1.48, 21.36], [-8.34, 3.55, 21.32], [-10.25, 6.77, 21.45], [-13.49, 0.29, 21.47], [0.61, 4.86, 21.54], [-9.76, 4.94, 22.59], [-9.93, 0.3, 22.53], [-6.74, 6.73, 22.57], [-11.8, 3.49, 22.54], [-8.07, 1.64, 22.48], [-7.33, 6.0, 24.62], [-10.95, 7.98, 24.84], [-7.37, 1.86, 24.65], [-9.29, 4.92, 24.72], [-9.32, 9.51, 24.8], [-12.71, 9.17, 25.0], [-10.85, 1.87, 25.93], [-5.77, 5.02, 25.89], [-12.37, 3.1, 24.93], [-0.54, 8.2, 25.67], [-10.51, 6.2, 45.01], [-9.14, 8.92, 45.2], [-9.14, 8.91, 41.96], [-10.52, 6.2, 41.9], [-10.52, 6.2, 38.72], [-9.15, 8.92, 38.72], [-9.15, 8.92, 35.51], [-10.52, 6.2, 35.51], [-10.52, 6.19, 32.27], [-9.15, 8.91, 32.33], [-9.14, 8.92, 29.22], [-10.52, 6.2, 29.03], [-0.66, 4.84, 45.01], [0.71, 7.56, 45.2], [0.71, 7.55, 41.96], [-0.66, 4.84, 41.9], [-0.67, 4.84, 38.72], [0.71, 7.56, 38.72], [0.71, 7.56, 35.51], [-0.67, 4.84, 35.51], [-0.66, 4.84, 32.27], [0.71, 7.55, 32.33], [0.71, 7.56, 29.22], [-0.66, 4.84, 29.03], [-4.86, 3.48, 45.01], [-3.49, 6.2, 45.2], [-3.49, 6.2, 41.96], [-4.86, 3.48, 41.9], [-4.87, 3.48, 38.72], [-3.49, 6.2, 38.72], [-3.49, 6.2, 35.51], [-4.87, 3.48, 35.51], [-4.86, 3.48, 32.27], [-3.49, 6.19, 32.33], [-3.49, 6.2, 29.22], [-4.86, 3.48, 29.03], [-9.06, 2.12, 45.01], [-7.69, 4.84, 45.2], [-7.69, 4.84, 41.96], [-9.06, 2.12, 41.9], [-9.07, 2.12, 38.72], [-7.69, 4.84, 38.72], [-7.69, 4.84, 35.51], [-9.07, 2.12, 35.51], [-9.06, 2.12, 32.27], [-7.69, 4.84, 32.33], [-7.69, 4.84, 29.22], [-9.06, 2.12, 29.03], [-13.26, 0.76, 45.01], [-11.89, 3.48, 45.2], [-11.89, 3.48, 41.96], [-13.26, 0.76, 41.9], [-13.27, 0.76, 38.72], [-11.89, 3.48, 38.72], [-11.89, 3.48, 35.51], [-13.27, 0.76, 35.51], [-13.26, 0.76, 32.27], [-11.89, 3.48, 32.33], [-11.89, 3.48, 29.22], [-13.26, 0.76, 29.03], [-2.11, 8.92, 45.01], [-2.03, 2.12, 45.2], [-2.03, 2.12, 41.96], [-2.12, 8.91, 41.9], [-2.12, 8.92, 38.72], [-2.04, 2.12, 38.72], [-2.04, 2.12, 35.51], [-2.12, 8.92, 35.51], [-2.12, 8.91, 32.27], [-2.04, 2.12, 32.33], [-2.04, 2.12, 29.22], [-2.12, 8.91, 29.03], [-6.31, 7.56, 45.01], [-6.23, 0.76, 45.2], [-6.23, 0.76, 41.96], [-6.32, 7.56, 41.9], [-6.32, 7.56, 38.72], [-6.24, 0.76, 38.72], [-6.24, 0.76, 35.51], [-6.32, 7.56, 35.51], [-6.32, 7.55, 32.27], [-6.24, 0.76, 32.33], [-6.24, 0.76, 29.22], [-6.32, 7.56, 29.03]], "relaxed_positions_A": [[-6.14, 5.44, 6.64], [-5.09, 6.64, 8.1], [-1.53, 3.37, 8.59], [-3.0, 6.88, 8.57], [-6.58, 4.49, 8.67], [-3.09, 4.86, 9.58], [-3.04, 0.27, 9.73], [0.13, 6.65, 9.62], [-4.87, 3.52, 9.73], [-1.55, 1.75, 10.2], [-0.28, 6.31, 11.82], [-4.22, 8.15, 11.8], [-0.03, 1.92, 11.72], [-2.24, 5.05, 11.78], [-2.3, 9.46, 11.87], [-5.78, 9.51, 12.84], [-5.77, 4.98, 12.91], [-3.78, 1.9, 12.92], [-0.66, 8.22, 13.03], [-3.82, 6.23, 13.01], [-4.49, 1.51, 14.96], [-1.27, 3.45, 14.99], [-3.12, 6.71, 15.04], [-6.42, 0.25, 15.05], [-6.38, 4.76, 15.15], [-2.87, 4.76, 16.02], [-2.91, 0.25, 16.12], [0.4, 6.71, 16.14], [-4.78, 3.45, 16.18], [-0.97, 1.51, 16.21], [-0.33, 6.26, 18.16], [-4.14, 8.21, 18.19], [-0.25, 1.95, 18.24], [-2.27, 5.01, 18.25], [-3.51, 0.0, 18.35], [-7.03, 0.0, 19.22], [-5.78, 5.01, 19.32], [-3.76, 1.95, 19.34], [-0.62, 8.21, 19.38], [-3.84, 6.26, 19.41], [-4.43, 1.47, 21.39], [-1.31, 3.49, 21.38], [-3.18, 6.75, 21.45], [-6.43, 0.29, 21.47], [-6.39, 4.85, 21.55], [-2.69, 4.93, 22.63], [-2.89, 0.27, 22.61], [0.33, 6.71, 22.58], [-4.74, 3.49, 22.6], [-0.99, 1.55, 22.57], [-0.24, 6.07, 24.66], [-3.93, 7.97, 25.0], [-0.38, 1.93, 24.72], [-2.23, 5.02, 24.77], [-2.23, 9.44, 24.91], [-5.69, 9.18, 25.1], [-3.82, 1.86, 26.01], [-12.63, 5.02, 25.78], [-5.34, 3.13, 24.98], [-7.64, 8.25, 25.64], [-13.16, 5.44, 6.64], [-12.12, 6.64, 8.1], [-8.56, 3.37, 8.59], [-10.03, 6.88, 8.57], [0.44, 4.49, 8.67], [-10.12, 4.86, 9.58], [-10.06, 0.27, 9.73], [-6.9, 6.65, 9.62], [-11.9, 3.52, 9.73], [-8.58, 1.75, 10.2], [-7.31, 6.31, 11.82], [-11.25, 8.15, 11.8], [-7.06, 1.92, 11.72], [-9.27, 5.05, 11.78], [-9.32, 9.46, 11.87], [1.24, 9.51, 12.84], [-12.8, 4.98, 12.91], [-10.81, 1.9, 12.92], [-7.69, 8.22, 13.03], [-10.84, 6.23, 13.01], [-11.51, 1.51, 14.96], [-8.29, 3.45, 14.99], [-10.15, 6.71, 15.04], [-13.45, 0.25, 15.05], [-13.41, 4.76, 15.15], [-9.89, 4.76, 16.02], [-9.94, 0.25, 16.12], [-6.63, 6.71, 16.14], [-11.81, 3.45, 16.18], [-8.0, 1.51, 16.21], [-7.36, 6.26, 18.16], [-11.16, 8.21, 18.19], [-7.28, 1.95, 18.24], [-9.29, 5.01, 18.25], [-10.54, 0.0, 18.35], [-14.05, 0.0, 19.22], [-12.81, 5.01, 19.32], [-10.79, 1.95, 19.34], [-7.65, 8.21, 19.38], [-10.87, 6.26, 19.41], [-11.51, 1.44, 21.34], [-8.31, 3.55, 21.34], [-10.2, 6.76, 21.44], [-13.47, 0.24, 21.47], [0.57, 4.84, 21.52], [-9.78, 4.93, 22.58], [-9.89, 0.29, 22.48], [-6.65, 6.75, 22.58], [-11.8, 3.49, 22.46], [-8.03, 1.63, 22.49], [-7.36, 6.06, 24.59], [-11.1, 8.18, 24.69], [-7.34, 1.86, 24.68], [-9.3, 4.98, 24.71], [-9.38, 9.53, 24.7], [-12.54, 9.44, 25.79], [-10.74, 2.0, 25.71], [-5.9, 5.03, 25.98], [-12.43, 3.08, 24.76], [-0.46, 8.18, 25.79], [-10.55, 6.18, 44.89], [-9.18, 8.89, 45.08], [-9.18, 8.89, 41.83], [-10.55, 6.17, 41.77], [-10.56, 6.18, 38.6], [-9.18, 8.89, 38.6], [-9.18, 8.89, 35.38], [-10.56, 6.18, 35.38], [-10.55, 6.15, 32.09], [-9.22, 8.91, 32.14], [-9.08, 8.89, 28.97], [-10.54, 6.25, 28.87], [-0.7, 4.82, 44.89], [0.68, 7.53, 45.08], [0.68, 7.53, 41.83], [-0.7, 4.82, 41.77], [-0.7, 4.82, 38.6], [0.67, 7.53, 38.6], [0.67, 7.53, 35.38], [-0.7, 4.82, 35.38], [-0.7, 4.81, 32.13], [0.69, 7.55, 32.15], [0.57, 7.47, 28.99], [-0.76, 4.76, 28.93], [-4.9, 3.46, 44.89], [-3.52, 6.18, 45.08], [-3.52, 6.17, 41.83], [-4.9, 3.46, 41.77], [-4.9, 3.46, 38.6], [-3.53, 6.18, 38.6], [-3.53, 6.18, 35.38], [-4.9, 3.46, 35.38], [-4.9, 3.47, 32.24], [-3.52, 6.18, 32.23], [-3.54, 6.16, 29.06], [-4.94, 3.48, 29.16], [-9.1, 2.1, 44.89], [-7.72, 4.82, 45.08], [-7.72, 4.81, 41.83], [-9.1, 2.1, 41.77], [-9.1, 2.1, 38.6], [-7.73, 4.82, 38.6], [-7.73, 4.82, 35.38], [-9.1, 2.1, 35.38], [-9.12, 2.12, 32.14], [-7.74, 4.82, 32.18], [-7.69, 4.84, 28.93], [-9.06, 2.11, 28.93], [-13.3, 0.74, 44.89], [-11.92, 3.46, 45.08], [-11.92, 3.46, 41.83], [-13.3, 0.74, 41.77], [-13.3, 0.74, 38.6], [-11.93, 3.46, 38.6], [-11.93, 3.46, 35.38], [-13.3, 0.74, 35.38], [-13.3, 0.75, 32.3], [-11.95, 3.42, 32.0], [-11.9, 3.55, 28.54], [-13.41, 0.7, 28.26], [-2.15, 8.89, 44.89], [-2.07, 2.1, 45.08], [-2.07, 2.1, 41.83], [-2.15, 8.89, 41.77], [-2.16, 8.89, 38.6], [-2.08, 2.1, 38.6], [-2.08, 2.1, 35.38], [-2.16, 8.89, 35.38], [-2.16, 8.9, 32.2], [-2.04, 2.08, 32.15], [-2.24, 2.12, 28.92], [-2.2, 8.88, 29.07], [-6.35, 7.53, 44.89], [-6.27, 0.74, 45.08], [-6.27, 0.74, 41.83], [-6.35, 7.53, 41.77], [-6.36, 7.53, 38.6], [-6.28, 0.74, 38.6], [-6.28, 0.74, 35.38], [-6.36, 7.53, 35.38], [-6.36, 7.53, 32.19], [-6.29, 0.74, 32.29], [-6.25, 0.77, 29.23], [-6.29, 7.56, 29.02]], "largest_force_eV_per_A": 0.031}, "notes_on_the_results": {"warnings": ["Ga₂S₃'s bare levels, and so the dipole, are those of its partly filled plane, and may be far from a real surface's. So may the line-up, where the crystals hardly bond.", "The joined cell has rearranged, moving an atom of S in Ga₂S₃ by 3.9 Å, and another search could end elsewhere.", "Alone, the slab of Ga₂S₃ has rearranged, moving an atom of S by 3.7 Å. Its bare levels are that slab's, and the work is measured against it.", "The comparison with measurements had each search's own bare slabs and joined cell, so it doesn't test a work that is found this way."]}, "run_times": ["structure search with the learned potential PET-MAD and D3 (204 atoms): 465 s on 16 vCPUs (AMD EPYC).", "r²SCAN+rVV10 potentials and edges of a bulk crystal in our DFT code, 2 runs (2 to 10 atoms): 4 to 16 s each on 16 vCPUs (AMD EPYC, Intel Xeon).", "HSE06 band edges of a bulk crystal in our DFT code, 2 runs (2 to 10 atoms): 4 to 13 s each on 16 vCPUs (AMD EPYC).", "r²SCAN+rVV10 relaxation of a slab in our DFT code, 3 runs (84 to 204 atoms): 77 to 1,008 s each on 16 vCPUs (AMD EPYC, Intel Xeon).", "r²SCAN+rVV10 single point of a slab in our DFT code, 3 runs (84 to 204 atoms): 70 to 444 s each on 16 vCPUs (AMD EPYC, Intel Xeon).", "r²SCAN+rVV10 single point of the table's slab in our DFT code (120 atoms): 47 s on 16 vCPUs (Intel Xeon).", "r²SCAN+rVV10 single point of a slab in our DFT code, 2 runs (204 atoms): 140 to 168 s each on 16 vCPUs (Intel Xeon).", "r²SCAN+rVV10 single point of a slab in our DFT code, 2 runs (84 to 120 atoms): 80 to 102 s each on 8 vCPUs (Intel Xeon).", "potentials and band edges of a bulk crystal in our DFT code, in r²SCAN+rVV10, 2 runs (2 to 10 atoms): 10 to 12 s each on 16 vCPUs (Intel Xeon).", "search of a film's placings with the learned potential PET-MAD and D3 (204 atoms): 79 s on 16 vCPUs (Intel Xeon).", "r²SCAN+rVV10 relaxation of a slab in our DFT code (204 atoms): 295 s on 32 vCPUs (AMD EPYC).", "HSE06 band edges of Ga₂S₃, at listed points and over the zone, in our DFT code (10 atoms): 22 s on 16 vCPUs (AMD EPYC).", "HSE06 band edges of CaTe, at listed points and over the zone, in our DFT code (2 atoms): 8 s on 16 vCPUs (AMD EPYC)."]}